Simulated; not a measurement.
{"material": "amorphous Si₅₅Ta₄₅ oxide", "family": "silicate, aluminate and oxynitride glasses", "design": {"Al": 0, "Mg": 0, "Sr": 0, "La": 0, "Y": 0, "Sc": 0, "Ta": 45, "Ti": 0, "nitrogen": 0}, "nominal_atomic_percent": {"Si": 17.05, "Ta": 13.95, "O": 68.99}, "method": "One small cell of this glass, which a learned potential quenched from the melt. r²SCAN in the DFT code relaxed the atoms without spin, in a cell whose volume the potential had set, and HSE06 was run on the result. A gap lies between a cell's highest filled and lowest empty levels at Γ, so tail and defect states count. The formation energy is from the elements' crystals and O₂ and N₂ molecules, with no correction. The quench is many orders of magnitude faster than any real melt's, and the glass has no hydrogen or pores, so a deposited film may be denser or lighter. This composition may crystallise or unmix when it is really melted.", "check_against_measurements": "None of these values has been checked against measurements.", "atoms_in_the_cell": {"O": 53, "Si": 14, "Ta": 10}, "shows_crystalline_order": false, "formation_energy_ev_per_atom": -2.899, "r2scan_gap_ev": 3.606, "hse06_gap_ev": 4.749, "relaxation": {"converged": true, "steps": 23, "energy_change_ev": -0.379, "largest_force_left_ev_per_angstrom": 0.042}, "structure_from_the_learned_potential": {"cubic_cell_side_angstrom": 10.696, "positions_angstrom": {"O": [[3.699, 4.596, 8.286], [0.167, 1.815, 7.079], [3.754, 4.721, 4.751], [4.176, 1.57, 0.895], [6.93, 9.983, 7.392], [2.341, 8.979, 6.126], [6.225, 7.773, 9.654], [8.091, 1.738, 3.031], [1.209, 9.085, 3.705], [5.477, 0.735, 2.937], [5.363, 3.628, 6.575], [3.099, 7.299, 4.194], [9.477, 9.564, 7.437], [0.058, 6.8, 1.253], [10.216, 6.727, 6.741], [10.163, 0.319, 9.248], [3.789, 9.808, 4.122], [7.711, 7.525, 6.347], [1.285, 4.432, 0.571], [6.191, 5.008, 8.873], [8.421, 6.193, 8.531], [9.375, 3.934, 1.496], [1.68, 3.215, 8.848], [10.279, 0.465, 3.617], [2.578, 2.53, 6.421], [4.442, 0.003, 9.234], [1.24, 9.054, 8.567], [3.929, 4.596, 0.256], [8.283, 7.055, 0.653], [8.618, 0.66, 5.636], [7.591, 4.299, 3.614], [6.955, 2.264, 0.533], [8.454, 5.015, 5.996], [4.474, 8.465, 7.724], [4.968, 1.193, 5.403], [9.794, 9.055, 1.983], [1.873, 5.27, 3.013], [6.422, 9.703, 4.726], [3.469, 2.356, 3.532], [2.088, 6.498, 6.798], [5.424, 3.392, 2.271], [4.452, 5.849, 2.499], [5.298, 2.575, 8.947], [8.118, 2.181, 8.239], [0.656, 4.291, 6.6], [9.878, 8.543, 10.048], [10.02, 5.282, 3.732], [9.323, 8.943, 4.555], [6.541, 5.067, 0.866], [2.865, 6.855, 9.397], [0.705, 5.634, 8.853], [6.723, 10.492, 10.148], [9.583, 2.919, 4.763]], "Si": [[4.994, 4.8, 1.42], [9.65, 7.925, 0.82], [5.144, 10.659, 4.347], [9.145, 1.445, 4.254], [10.367, 9.53, 3.44], [1.277, 2.964, 7.323], [5.168, 3.984, 8.152], [4.55, 1.963, 2.419], [10.4, 9.455, 8.844], [8.926, 4.417, 4.565], [0.714, 5.764, 7.249], [8.659, 6.327, 6.916], [2.585, 8.791, 4.556], [3.27, 5.807, 3.647]], "Ta": [[4.031, 2.92, 5.374], [2.653, 7.985, 7.824], [7.932, 9.321, 5.813], [0.267, 5.119, 1.999], [9.283, 1.003, 7.663], [5.781, 9.454, 8.762], [5.543, 1.315, 10.261], [7.681, 3.276, 1.96], [7.179, 6.226, 9.961], [2.38, 4.912, 9.679]]}}, "structure_relaxed_by_dft": {"cubic_cell_side_angstrom": 10.696, "positions_angstrom": {"O": [[3.59, 4.708, 8.264], [10.445, 2.04, 7.323], [3.574, 4.577, 4.814], [4.551, 1.425, 0.808], [7.193, 10.062, 7.432], [2.419, 8.989, 6.083], [6.127, 7.79, 9.664], [8.222, 1.672, 3.048], [1.26, 9.03, 3.652], [5.605, 0.719, 3.035], [5.147, 3.45, 6.63], [3.108, 7.206, 4.228], [9.6, 9.553, 7.358], [0.03, 6.853, 1.335], [10.199, 6.738, 6.7], [9.958, 0.269, 9.288], [3.871, 9.672, 4.005], [7.736, 7.519, 6.33], [1.173, 4.488, 0.544], [6.138, 5.197, 8.623], [8.436, 6.247, 8.544], [9.384, 3.964, 1.575], [1.627, 3.238, 8.83], [10.404, 0.469, 3.682], [2.298, 2.362, 6.365], [4.801, 0.324, 8.801], [1.329, 9.266, 8.546], [3.817, 4.635, 0.306], [8.288, 7.162, 0.546], [8.627, 0.65, 5.646], [7.608, 4.231, 3.687], [7.234, 2.271, 0.505], [8.443, 4.965, 6.065], [4.467, 8.535, 7.816], [4.771, 1.039, 5.465], [9.856, 9.151, 1.906], [1.882, 5.277, 2.979], [6.451, 9.683, 4.832], [3.581, 2.285, 3.447], [2.08, 6.583, 6.818], [5.538, 3.349, 2.166], [4.499, 5.716, 2.607], [5.237, 2.899, 9.2], [7.63, 1.726, 8.61], [0.674, 4.34, 6.55], [10.049, 8.483, 9.99], [10.006, 5.3, 3.788], [9.339, 8.959, 4.452], [6.442, 5.177, 0.753], [2.73, 6.894, 9.388], [0.655, 5.637, 8.809], [6.709, 10.324, 10.221], [9.63, 2.912, 4.784]], "Si": [[4.976, 4.773, 1.389], [9.67, 7.972, 0.774], [5.143, 10.596, 4.372], [9.247, 1.424, 4.306], [10.45, 9.549, 3.383], [1.092, 2.976, 7.341], [5.059, 4.095, 8.136], [4.702, 1.887, 2.354], [10.452, 9.483, 8.803], [8.946, 4.409, 4.614], [0.723, 5.809, 7.215], [8.66, 6.31, 6.94], [2.635, 8.727, 4.523], [3.273, 5.705, 3.688]], "Ta": [[3.846, 2.765, 5.408], [2.647, 8.07, 7.852], [8.037, 9.289, 5.774], [0.265, 5.165, 2.032], [8.993, 0.912, 7.778], [5.881, 9.529, 8.688], [5.901, 1.417, 10.103], [7.77, 3.205, 2.052], [7.095, 6.293, 9.919], [2.284, 4.944, 9.676]]}}, "run_times": ["a learned potential's quench at 7 K/ps in LAMMPS, 4 melts to a run, 4 runs (400 to 403 atoms): 2,784 to 4,342 s each on 4 vCPUs (AMD EPYC).", "a learned potential's quench of 6 small cells in LAMMPS (84 atoms): 162 s on 4 vCPUs (AMD EPYC).", "r²SCAN relaxation, 6 runs (77 to 84 atoms): 29 to 76 s each on 16 vCPUs (AMD EPYC, Intel Xeon).", "r²SCAN single point, 6 runs (77 to 84 atoms): 5 to 13 s each on 16 vCPUs (AMD EPYC).", "HSE06 single point, 6 runs (77 to 84 atoms): 12 to 18 s each on 16 vCPUs (AMD EPYC)."]}